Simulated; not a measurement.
{"property": "binding of a point defect to a dislocation", "host": "Ir", "host_structure": "fcc", "dislocation": "1/2⟨110⟩ 60° dislocation", "burgers_vector": "1/2⟨110⟩, 2.71 Å long", "line": "⟨110⟩", "glide_plane": "{111}", "defect": "Bi in place of Ir", "series": ["Substitutes for Ir, and its vacancy, at the 1/2⟨110⟩ 60° dislocation in Ir, by defect", "Bi in place of Ir at the dislocations of Ir, by dislocation", "Substitutional Bi at the 1/2⟨110⟩ 60° dislocation in fcc elements, by host"], "definition": "The defect's energy in the perfect crystal less that at its best place found at the core, each over the same cell without it, so that a positive value means attraction. The defect is defined by the atoms added and removed, and may take any shape.", "cell": "A periodic cell of 630 atoms, 8.1 Å long along the line, has two straight dislocations of opposite sign. Each lies 24 Å from the nearest other, and the cell was strained to cancel its mean normal stresses across the line, which leaves shear stresses of up to 2.5 GPa. Like dislocations repeat every 41 Å on a glide plane, which makes a split or spread core narrower than a lone one. One dislocation takes the defect.", "method": "Plane-wave PAW DFT in our DFT code, at 0 K, with no vibrations or spin–orbit coupling. Every run has a cutoff of 330 eV (the middle of its fade, and below the program's default for many elements), with our DFT code's larger frozen core for Ir, and Gaussian smearing of 0.25 eV. PBEsol relaxed the structures, at its own lattice. The values in r²SCAN and RPBE are single points on those, scaled to each one's own volume. Each supercell's energy follows our DFT code's search for lower electronic states, magnetic ones included. The reference is a perfect supercell of 243 atoms with the same length along the line. Forces are under 0.02 eV/Å, with the atoms over 11 Å across the line from the defect held, on a 1×1×2 k-mesh that is shifted by a quarter step. Half-shifted meshes of 2×2×8 and 3×3×8 in the two cells, run from the same moments with no new search, change PBEsol's binding by +0.04 eV, which is added to each method's value. They also decide between places within 0.08 eV.", "search": "At the core the learned potential PET-MAD made 42 relaxations, from unlike sites and from random leaps. DFT relaxed 5 structures: the lowest of those and some sites picked for their strain or bonding. The perfect crystal was searched likewise, with 1 in DFT.", "known_errors": "This kind of calculation narrowly missed its check against measurements. r²SCAN gave 9 of 13 bindings within a factor of 1.5 (median error 18%), while H in Al, N in Fe, O in Ta and Ag in Al were 36 to 70% too weak. Differences between like cases had 13 of 16 signs right, but a median error of 53%, where 50% was allowed. That covers only the hosts Al, Fe, Ni, Cu, Ag, Ta and W. In a test with embedded-atom potentials, this cell bound a vacancy 15% more strongly in Al and 26% more strongly in Cu than a cell over twice as wide. In 5 DFT repeats, a line at least half as long again changed the binding by 0.015 eV (3%) on average. In 11 random cases, a search twice as wide and from another seed changed none by over 0.03 eV (3%). On nine bindings in Al, Cu, Mo and W, eight of them in smaller cells, r²SCAN in VASP differed by 0.012 eV (2%) on average, and by at most 0.035 eV (9%). On 27 in Al, Nb and Ta it differed by 0.029 eV (4%) on average, and most for Fe, whose moments differed too: by 0.12 eV (14%) in Ta, and by 0.23 eV in Nb, where our DFT code found no binding. In 58 tests of r²SCAN, PBEsol and RPBE on small cells, these settings gave forces within 0.5% of those at 600 eV with the default cores.", "binding_energy_eV": {"PBEsol": 1.81, "r²SCAN": 1.87, "RPBE": 1.79}, "agreement": "All find attraction. They span 0.08 eV, or 4% of their mean size.", "by_place": {"about": "PBEsol's binding at each unlike place that it relaxed, on the relaxations' mesh, plus the finer meshes' change of the best place's binding. So the other rows can be 0.1 eV off.", "columns": ["x from the core's middle (Å)", "y", "the clean site's volume (% over the crystal's)", "nearest atoms", "binding (eV)"], "rows": [[-3.2, 1.4, 8.2, "13 Ir at 2.71–3.34 Å", 1.81], [-0.8, 1.3, 5.9, "12 Ir at 2.69–3.19 Å", 1.71], [-3.5, -0.8, -2.1, "11 Ir at 2.64–2.96 Å", 0.15], [0.2, -12.1, -0.2, "12 Ir at 2.75–2.81 Å", 0.06, "between the dislocations"], [-2.8, -3.2, -3.2, "12 Ir at 2.65–2.87 Å", -0.34]]}, "structures_in_PBEsol": {"about": "Of the main states. Atoms are given in Å from the guest, with z along the line, and at the core y normal to {111}. The crystal's nearest neighbours are 2.71 Å apart. A Löwdin charge depends on its basis, and suits only a comparison of the two places.", "clean_core": {"atoms_unlike_the_crystal's_by_common_neighbour_analysis_in_2.71_ang_of_line": {"hcp": 7, "other": 3}}, "at_the_core": {"ang_from_the_core's_middle": 3.5, "side": "away from the extra half-plane (stretched)", "clean_site's_Voronoi_volume_percent_over_the_crystal's": 8.2, "nearest_atoms": "13 Ir at 2.71–3.34 Å", "ang_off_its_site": 0.13, "host_atoms_that_moved_over_0.3_bonds": 0, "Lowdin_charge_e": 0.04, "moment_added_to_the_cell_muB": 0.0, "atoms": ["Bi 0.00 0.00 0.00", "Ir -0.24 -2.39 1.26", "Ir 1.67 2.15 0.17", "Ir -1.11 2.19 -1.26", "Ir -0.46 -0.11 -2.74", "Ir -0.49 -0.07 2.76", "Ir -0.23 -2.44 -1.49", "Ir -1.10 2.22 1.49", "Ir 2.64 -0.07 -1.33", "Ir 2.65 -0.07 1.42", "Ir 2.00 -2.34 -0.13", "Ir -2.91 0.03 -1.34", "Ir -2.91 0.04 1.37", "Ir -2.46 -2.25 -0.07", "Ir 1.41 2.00 -2.57", "Ir 1.40 2.00 2.85", "Ir 1.98 -2.31 2.59"]}, "in_the_perfect_crystal": {"nearest_atoms": "12 Ir at 2.75–2.79 Å", "ang_off_its_site": 0.0, "host_atoms_that_moved_over_0.3_bonds": 0, "Lowdin_charge_e": 0.1, "moment_added_to_the_cell_muB": 0.0, "atoms": ["Bi 0.00 0.00 0.00", "Ir 0.00 0.00 -2.75", "Ir 0.00 0.00 2.75", "Ir 1.61 2.27 0.00", "Ir -1.61 -2.27 0.00", "Ir -0.81 2.28 1.39", "Ir 0.81 -2.28 -1.39", "Ir 0.80 -2.28 1.39", "Ir 2.42 0.00 1.39", "Ir -0.80 2.28 -1.39", "Ir -2.42 0.00 -1.39", "Ir -2.42 0.00 1.39", "Ir 2.42 0.00 -1.39", "Ir 1.56 2.21 2.70", "Ir -1.56 -2.21 -2.70", "Ir -1.56 -2.21 2.70", "Ir 1.56 2.21 -2.71", "Ir -3.13 2.21 0.00", "Ir 3.13 -2.21 0.00"]}}, "run_times": ["PBEsol relaxation of the host alone in the dipole's cell, with a search for lower electronic states, in our DFT code (630 atoms): 256 s on one H200.", "a search of a defect's sites and shapes, with the learned potential PET-MAD, 2 runs (243 to 630 atoms): 107 to 210 s each on 16 vCPUs (AMD EPYC, Intel Xeon).", "PBEsol relaxation of the defect in the dipole's cell, with a search for lower electronic states, in our DFT code, 4 runs (630 atoms): 205 to 239 s each on one H100.", "PBEsol relaxation of the defect in the dipole's cell, with a search for lower electronic states, in our DFT code (630 atoms): 222 s on one H200.", "PBEsol single point of the host alone in the dipole's cell, on a finer mesh, in our DFT code, 2 runs (630 atoms): 245 to 369 s each on one H200.", "PBEsol single point of the defect in the dipole's cell, on a finer mesh, in our DFT code, which lacked memory, which ended unfinished: 736 s on 32 vCPUs (AMD EPYC).", "PBEsol single point of the defect in the dipole's cell, on a finer mesh, in our DFT code (630 atoms): 264 s on one H100.", "r²SCAN single point of the defect in the dipole's cell, with a search for lower electronic states, in our DFT code (630 atoms): 303 s on one H100.", "r²SCAN single point of the host alone in the dipole's cell, with a search for lower electronic states, in our DFT code (630 atoms): 294 s on one H200.", "RPBE single point of the defect in the dipole's cell, with a search for lower electronic states, in our DFT code (630 atoms): 197 s on one H100.", "RPBE single point of the host alone in the dipole's cell, with a search for lower electronic states, in our DFT code (630 atoms): 198 s on one H200.", "PBEsol relaxation of the host alone in the perfect supercell, with a search for lower electronic states, in our DFT code (243 atoms): 751 s on 16 vCPUs (AMD EPYC).", "PBEsol relaxation of the defect in the perfect supercell, with a search for lower electronic states, in our DFT code (243 atoms): 725 s on 16 vCPUs (AMD EPYC).", "PBEsol single point of the host alone in the perfect supercell, on a finer mesh, in our DFT code (243 atoms): 41 s on one H200.", "PBEsol single point of the defect in the perfect supercell, on a finer mesh, in our DFT code (243 atoms): 56 s on one H100.", "r²SCAN single point of the defect in the perfect supercell, with a search for lower electronic states, in our DFT code (243 atoms): 1,280 s on 16 vCPUs (AMD EPYC).", "r²SCAN single point of the host alone in the perfect supercell, with a search for lower electronic states, in our DFT code (243 atoms): 1,219 s on 16 vCPUs (AMD EPYC).", "RPBE single point of the defect in the perfect supercell, with a search for lower electronic states, in our DFT code (243 atoms): 608 s on 16 vCPUs (AMD EPYC).", "RPBE single point of the host alone in the perfect supercell, with a search for lower electronic states, in our DFT code (243 atoms): 890 s on 16 vCPUs (AMD EPYC)."]}